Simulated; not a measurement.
{"property": "segregation of a dopant, solute or vacancy to a planar fault", "host": "ZnO", "host_structure": "wurtzite", "fault": "prismatic stacking fault on (1 1 -2 0), with a shift of 1/2[1 -1 0 1]", "guest": "interstitial Cu, at a charge of +1", "series": ["Interstitials at the prismatic stacking fault on (1 1 -2 0), with a shift of 1/2[1 -1 0 1] in wurtzite ZnO"], "definition": "A segregation energy is that of the cell with the guest at a site, less that with it at the reference, 11.4 Å from the fault's middle. A negative one means that the fault binds the guest. The cell has a uniform background of opposite charge, and no free carriers. The record is for this charge alone, which needn't be the stable one.", "method": "r²SCAN, with plane waves and PAW, in a fixed periodic cell of 240 sites, in which the faults lie 24 Å apart and the guest 10.4 Å from its images. The learned potential PET-MAD, which knows no charge, relaxed 47 starts, in the empty spheres and bonds near the fault and far from it. r²SCAN relaxed every atom from 25 starts, among them the potential's lowest forms, shaken and without symmetry. The plane waves faded out smoothly about a cutoff of 540 eV, with Gaussian smearing of 0.01 eV, and energies are taken to zero width. The k-mesh was 2×2×1, shifted off Γ. The DFT code's search for lower electronic states ran on each final structure, and included magnetic ones. HSE06 and PBEsol repeated the main sites as single points on r²SCAN's structures, at 510 and 510 eV. The structures were scaled by 0.999 for PBEsol, which brings the pure host to that functional's own volume. There is no spin–orbit coupling, and no vibration or temperature. Neighbours are listed out to 2.40 Å, or to 1.22 times the nearest one's distance if that is more.", "known_errors": "No segregation energy has been checked against a measurement. Wider or longer cells moved ten guests' energies by 0.003 eV (3%) on average, and at most by 0.019. A search with about three times the starts, and harder shakes, changed one of 32 cases drawn at random by over 0.01 eV: an interstitial H, by 0.08. None of those guests had a lone pair.", "segregation_energy_on_the_lowest_site_found_in_the_fault's_own_layers_eV": {"r2SCAN": -1.526, "HSE06": -1.595, "PBEsol": -1.439}, "agreement": "The methods agree on the sign. They span 0.156, or 10% of their mean size.", "sites": [{"height_ang": 0.0, "segregation_energy_eV": {"r2SCAN": -1.526, "HSE06": -1.595, "PBEsol": -1.439}, "r2SCAN": {"neighbours_ang": "2 O at 1.865", "bader_charge_e": 0.58, "gap_on_a_mesh_that_misses_the_band_edges_eV": 1.97}}, {"height_ang": 0.14, "segregation_energy_eV": {"r2SCAN": 0.091}, "r2SCAN": {"neighbours_ang": "2 O at 1.815, 1 Zn at 2.353", "bader_charge_e": 0.57, "gap_on_a_mesh_that_misses_the_band_edges_eV": 1.94}}, {"height_ang": -0.37, "segregation_energy_eV": {"r2SCAN": -0.972}, "r2SCAN": {"neighbours_ang": "1 O at 1.933, 1 O at 2.005, 1 O at 2.362", "bader_charge_e": 0.61, "gap_on_a_mesh_that_misses_the_band_edges_eV": 1.52}}, {"height_ang": -1.3, "segregation_energy_eV": {"r2SCAN": -0.714}, "r2SCAN": {"neighbours_ang": "2 O at 1.889, 1 Zn at 2.400", "bader_charge_e": 0.6, "gap_on_a_mesh_that_misses_the_band_edges_eV": 1.6}}, {"height_ang": 1.71, "segregation_energy_eV": {"r2SCAN": -0.867}, "r2SCAN": {"neighbours_ang": "2 O at 1.845", "bader_charge_e": 0.58, "gap_on_a_mesh_that_misses_the_band_edges_eV": 1.89}}, {"height_ang": -3.61, "segregation_energy_eV": {"r2SCAN": 0.044}, "r2SCAN": {"neighbours_ang": "1 O at 1.796, 1 O at 1.850, 1 Zn at 2.305", "bader_charge_e": 0.59, "gap_on_a_mesh_that_misses_the_band_edges_eV": 1.94}}, {"height_ang": -4.16, "segregation_energy_eV": {"r2SCAN": 0.31}, "r2SCAN": {"neighbours_ang": "1 O at 1.979, 1 O at 2.001, 1 O at 2.008, 1 Zn at 2.413", "bader_charge_e": 0.57, "gap_on_a_mesh_that_misses_the_band_edges_eV": 1.57}}, {"height_ang": -4.65, "segregation_energy_eV": {"r2SCAN": 0.126}, "r2SCAN": {"neighbours_ang": "1 O at 1.798, 1 O at 1.847, 1 Zn at 2.260", "bader_charge_e": 0.59, "gap_on_a_mesh_that_misses_the_band_edges_eV": 1.92}}, {"height_ang": -4.94, "segregation_energy_eV": {"r2SCAN": -0.005}, "r2SCAN": {"neighbours_ang": "1 O at 1.797, 1 O at 1.834, 1 Zn at 2.275, 1 Zn at 2.401", "bader_charge_e": 0.58, "gap_on_a_mesh_that_misses_the_band_edges_eV": 1.96}}, {"height_ang": -10.0, "segregation_energy_eV": {"r2SCAN": 0.12}, "r2SCAN": {"neighbours_ang": "1 O at 1.801, 1 O at 1.847, 1 Zn at 2.263", "bader_charge_e": 0.58, "gap_on_a_mesh_that_misses_the_band_edges_eV": 1.9}}, {"height_ang": -10.63, "segregation_energy_eV": {"r2SCAN": 0.303}, "r2SCAN": {"neighbours_ang": "1 O at 1.994, 2 O at 2.000, 3 Zn at 2.420", "bader_charge_e": 0.56, "gap_on_a_mesh_that_misses_the_band_edges_eV": 1.55}}, {"height_ang": -11.41, "role": "the reference", "stands_at_eV": 0.0, "r2SCAN": {"neighbours_ang": "1 O at 1.798, 1 O at 1.836, 1 Zn at 2.274, 1 Zn at 2.399", "bader_charge_e": 0.58, "gap_on_a_mesh_that_misses_the_band_edges_eV": 1.91}}, {"height_ang": 12.24, "segregation_energy_eV": {"r2SCAN": 0.013}, "r2SCAN": {"neighbours_ang": "1 O at 1.799, 1 O at 1.837, 1 Zn at 2.272, 1 Zn at 2.396", "bader_charge_e": 0.58, "gap_on_a_mesh_that_misses_the_band_edges_eV": 1.89}}, {"height_ang": 12.24, "segregation_energy_eV": {"r2SCAN": 0.302}, "r2SCAN": {"neighbours_ang": "1 O at 1.994, 2 O at 2.000, 3 Zn at 2.420", "bader_charge_e": 0.56, "gap_on_a_mesh_that_misses_the_band_edges_eV": 1.55}}], "clean_fault_r2SCAN": {"energy_mJ_per_m2": 522, "expansion_along_the_normal_ang": 0.215, "volume_for_each_site_ang3": 11.92}, "perfect_crystal_r2SCAN": {"space_group": "P6_3mc (186)", "unstrained_cell_to_which_the_indices_refer": {"a_ang": 3.236, "b_ang": 3.236, "c_ang": 5.212, "alpha": 90.0, "beta": 90.0, "gamma": 120.0}, "bulk_modulus_at_fixed_shape_and_sites_GPa": 150, "unstrained_gap_eV": 1.26}, "structures_r2SCAN": {"about": "The atoms are those nearest the guest, in Å from it, with z along the fault's normal.", "cell_ang": [[10.423, 0.0, 0.0], [0.0, 11.208, 0.0], [-2.606, 0.0, 24.482]], "at_a_height_of_0.0_ang": ["Cu 0.000 0.000 0.000", "O -0.067 1.654 -0.860", "O -0.067 -1.653 0.860", "Zn -0.835 -2.024 -1.166", "Zn -0.835 2.023 1.166", "O -0.111 -0.980 -2.625", "O -0.111 0.980 2.625", "Zn 1.961 1.827 -0.932", "Zn 1.961 -1.827 0.933", "Zn -0.758 0.893 -2.590", "Zn -0.758 -0.894 2.591", "O 2.521 -1.824 -0.955", "O 2.521 1.823 0.956", "Zn 1.872 -0.941 -2.558", "Zn 1.872 0.940 2.559", "O -2.749 -1.848 -0.972", "O -2.750 1.847 0.973"], "at_the_reference": ["Cu 0.000 0.000 0.000", "O -1.593 -0.411 0.725", "O 1.558 0.485 -0.841", "Zn 1.896 -0.625 1.088", "Zn -2.073 0.607 -1.042", "Zn 0.850 2.409 -0.855", "Zn 0.848 -0.462 -2.519", "O -1.157 -0.406 -2.473", "O -1.156 2.357 -0.879", "Zn -1.811 -2.362 0.785", "Zn -1.804 0.512 2.449", "O 1.678 -2.488 0.811", "O 1.684 0.542 2.563", "Zn 0.870 -3.246 -0.822", "Zn 0.883 2.338 2.414", "O -1.110 -3.235 -0.828", "O -1.097 2.345 2.395"]}, "run_times": ["r²SCAN relaxation of the perfect crystal, in the DFT code (4 atoms): 13 s on 8 vCPUs (AMD EPYC).", "a search of a boundary's structures on the learned potential PET-MAD (60 atoms): 88 s on 16 vCPUs (AMD EPYC).", "r²SCAN relaxation of a fault, with single points of it and of the perfect crystal, in the DFT code (60 atoms): 965 s on 16 vCPUs (Intel Xeon).", "a search of a guest's sites and forms on the learned potential PET-MAD (240 atoms): 447 s on 16 vCPUs (Intel Xeon).", "r²SCAN runs of the wide cell without a guest, in the DFT code, 2 runs (240 atoms): 47 to 194 s each on 16 vCPUs (AMD EPYC, Intel Xeon).", "r²SCAN relaxation and single point of a guest at one site, in the DFT code, 25 runs (241 atoms): 691 to 3,630 s each on 16 vCPUs (AMD EPYC, Intel Xeon).", "HSE06 single points on r²SCAN's structures, in the DFT code (241 atoms): 1,768 s on 32 vCPUs (AMD EPYC).", "PBEsol search for the perfect crystal's volume, in the DFT code (4 atoms): 4 s on 8 vCPUs (AMD EPYC).", "PBEsol single points on r²SCAN's structures, in the DFT code, 2 runs (241 atoms): 170 to 409 s each on 16 vCPUs (AMD EPYC, Intel Xeon)."]}